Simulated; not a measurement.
{"series": "Ta clusters on Ti(0001)", "what_changes": "the number of atoms", "about": "These values are gathered from the members' own records, and the series may have further members that aren't given here. A pair of members is compared in the methods that have both. The methods disagree on it if two put it in opposite orders, each by more than any stated margin, and it's otherwise too close to tell if one is within that margin. Signs are counted likewise. A percentage is null where the mean size is within the margin. Agreement between methods doesn't show that they're right.", "quantities": [{"quantity": "binding of the last atom, against a lone adatom, in eV", "methods_and_checks": ["Slab DFT in our DFT code, on the lowest flat and heaped clusters that a search with learned potentials and DFT found. Each semilocal method relaxed those, and any hybrid's or VASP's values are single points. A positive binding is a gain. One that breaks or much stretches a bond of the slab counts as reacted, and is used only where no other was found, or where most clusters react. A cluster is heaped if an atom sits on top of others, or stands over 1.2 Å above one and clearly further from the slab, so an upright one counts. Any other is called flat, and can be tilted, puckered or even three-dimensional. Either may be a saddle. This method missed our own marks against measurements. In r²SCAN+rVV10, dimers' binding on metals had a median error of 47% (0.09 eV; always guessing the measured median gives 34%), too strong in 6 of 14, with the right sign in 10 of 11 changes over 0.1 eV. Lone atoms' binding, nearly all on metals, had a median error of 26% (0.53 eV; always guessing the measured median gives 15%), too strong in 21 of 26, with the right sign in 48 of 62 changes over 0.1 eV. Whether the flat cluster of six is the lower gave the observed wetting in 50 of 59 pairs, and wrongly said 'wets' in 9 and 'does not wet' in 0, while guessing that metals alone are wetted gets 50. No nitride, silica or passivated face was among these. The search can miss a form's lowest cluster, and the slab, its mesh or a sheet's cell can be too small. A search of twice the effort from another seed, on 25 random pairs whose surface mostly stays intact, ended over 0.1 eV lower for 8 of 129 structures and as much higher for 1 (by at most 1.2 eV, or 11% of that one's binding against free atoms). It found 6 forms that the first hadn't, and missed 3. With a denser mesh (and a metal one layer thicker) or a wider sheet, the binding per atom of 12 clusters of four against free atoms moved by at most 0.09 eV (2%). Heaped less flat moved by at most 0.11 eV (10% of its mean size), but for one case whose new search missed the lowest heap, by 2.0 eV."], "members": [{"member": "2 atoms", "note": "In r²SCAN+rVV10 its lone adatom is another, from a wider search. Its own record lists doubts.", "PBEsol": 1.23, "r²SCAN+rVV10": 0.75, "RPBE": 0.94}, {"member": "3 atoms", "note": "In r²SCAN+rVV10 its lone adatom is another, from a wider search. Its own record lists doubts.", "PBEsol": 1.95, "r²SCAN+rVV10": 2.23, "RPBE": 2.03}, {"member": "4 atoms", "note": "In r²SCAN+rVV10 its lone adatom is another, from a wider search. Its own record lists doubts.", "PBEsol": 1.14, "r²SCAN+rVV10": 1.33, "RPBE": 1.11}, {"member": "5 atoms", "note": "In r²SCAN+rVV10 its lone adatom is another, from a wider search. Its own record lists doubts.", "PBEsol": 1.45, "r²SCAN+rVV10": 1.24, "RPBE": 1.28}, {"member": "6 atoms", "note": "In r²SCAN+rVV10 its lone adatom is another, from a wider search. Its own record lists doubts.", "PBEsol": 1.41, "r²SCAN+rVV10": 1.56, "RPBE": 1.41}], "agreement": {"margin": 0.05, "all methods": {"on_each_member's_sign": {"agree": 5, "disagree": 0}, "on_each_pair's_order": {"agree": 7, "disagree": 2, "too_close_to_tell": 1}}, "r²SCAN+rVV10 against PBEsol": {"on_each_member's_sign": {"agree": 5, "disagree": 0}, "on_each_pair's_order": {"agree": 7, "disagree": 2, "too_close_to_tell": 1}, "mean_difference": -0.014, "mean_absolute_difference_as_percent_of_the_mean_size": 18.2, "mean_absolute_difference_in_changes_between_members_as_percent_of_their_mean_size": 104.3}, "RPBE against PBEsol": {"on_each_member's_sign": {"agree": 5, "disagree": 0}, "on_each_pair's_order": {"agree": 8, "disagree": 1, "too_close_to_tell": 1}, "mean_difference": -0.082, "mean_absolute_difference_as_percent_of_the_mean_size": 7.9, "mean_absolute_difference_in_changes_between_members_as_percent_of_their_mean_size": 49.5}}}, {"quantity": "energy per atom over the bulk metal, in eV", "methods_and_checks": ["Slab DFT in our DFT code, on the lowest flat and heaped clusters that a search with learned potentials and DFT found. Each semilocal method relaxed those, and any hybrid's or VASP's values are single points. A positive binding is a gain. One that breaks or much stretches a bond of the slab counts as reacted, and is used only where no other was found, or where most clusters react. A cluster is heaped if an atom sits on top of others, or stands over 1.2 Å above one and clearly further from the slab, so an upright one counts. Any other is called flat, and can be tilted, puckered or even three-dimensional. Either may be a saddle. This method missed our own marks against measurements. In r²SCAN+rVV10, dimers' binding on metals had a median error of 47% (0.09 eV; always guessing the measured median gives 34%), too strong in 6 of 14, with the right sign in 10 of 11 changes over 0.1 eV. Lone atoms' binding, nearly all on metals, had a median error of 26% (0.53 eV; always guessing the measured median gives 15%), too strong in 21 of 26, with the right sign in 48 of 62 changes over 0.1 eV. Whether the flat cluster of six is the lower gave the observed wetting in 50 of 59 pairs, and wrongly said 'wets' in 9 and 'does not wet' in 0, while guessing that metals alone are wetted gets 50. No nitride, silica or passivated face was among these. The search can miss a form's lowest cluster, and the slab, its mesh or a sheet's cell can be too small. A search of twice the effort from another seed, on 25 random pairs whose surface mostly stays intact, ended over 0.1 eV lower for 8 of 129 structures and as much higher for 1 (by at most 1.2 eV, or 11% of that one's binding against free atoms). It found 6 forms that the first hadn't, and missed 3. With a denser mesh (and a metal one layer thicker) or a wider sheet, the binding per atom of 12 clusters of four against free atoms moved by at most 0.09 eV (2%). Heaped less flat moved by at most 0.11 eV (10% of its mean size), but for one case whose new search missed the lowest heap, by 2.0 eV."], "members": [{"member": "2 atoms", "note": "In r²SCAN+rVV10 its lone adatom is another, from a wider search. Its own record lists doubts.", "PBEsol": 1.45, "r²SCAN+rVV10": 1.93, "RPBE": 1.49}, {"member": "3 atoms", "note": "In r²SCAN+rVV10 its lone adatom is another, from a wider search. Its own record lists doubts.", "PBEsol": 1.0, "r²SCAN+rVV10": 1.31, "RPBE": 0.96}, {"member": "4 atoms", "note": "In r²SCAN+rVV10 its lone adatom is another, from a wider search. Its own record lists doubts.", "PBEsol": 0.99, "r²SCAN+rVV10": 1.23, "RPBE": 0.93}, {"member": "5 atoms", "note": "In r²SCAN+rVV10 its lone adatom is another, from a wider search. Its own record lists doubts.", "PBEsol": 0.91, "r²SCAN+rVV10": 1.19, "RPBE": 0.88}, {"member": "6 atoms", "note": "In r²SCAN+rVV10 its lone adatom is another, from a wider search. Its own record lists doubts.", "PBEsol": 0.87, "r²SCAN+rVV10": 1.12, "RPBE": 0.82}], "agreement": {"margin": 0.04, "all methods": {"on_each_member's_sign": {"agree": 5, "disagree": 0}, "on_each_pair's_order": {"agree": 7, "disagree": 0, "too_close_to_tell": 3}}, "r²SCAN+rVV10 against PBEsol": {"on_each_member's_sign": {"agree": 5, "disagree": 0}, "on_each_pair's_order": {"agree": 7, "disagree": 0, "too_close_to_tell": 3}, "mean_difference": 0.312, "mean_absolute_difference_as_percent_of_the_mean_size": 29.9, "mean_absolute_difference_in_changes_between_members_as_percent_of_their_mean_size": 43.2}, "RPBE against PBEsol": {"on_each_member's_sign": {"agree": 5, "disagree": 0}, "on_each_pair's_order": {"agree": 8, "disagree": 0, "too_close_to_tell": 2}, "mean_difference": -0.028, "mean_absolute_difference_as_percent_of_the_mean_size": 4.2, "mean_absolute_difference_in_changes_between_members_as_percent_of_their_mean_size": 17.6}}}, {"quantity": "heaped less flat, for the whole cluster (positive if flat is lower), in eV", "methods_and_checks": ["Slab DFT in our DFT code, on the lowest flat and heaped clusters that a search with learned potentials and DFT found. Each semilocal method relaxed those, and any hybrid's or VASP's values are single points. A positive binding is a gain. One that breaks or much stretches a bond of the slab counts as reacted, and is used only where no other was found, or where most clusters react. A cluster is heaped if an atom sits on top of others, or stands over 1.2 Å above one and clearly further from the slab, so an upright one counts. Any other is called flat, and can be tilted, puckered or even three-dimensional. Either may be a saddle. This method missed our own marks against measurements. In r²SCAN+rVV10, dimers' binding on metals had a median error of 47% (0.09 eV; always guessing the measured median gives 34%), too strong in 6 of 14, with the right sign in 10 of 11 changes over 0.1 eV. Lone atoms' binding, nearly all on metals, had a median error of 26% (0.53 eV; always guessing the measured median gives 15%), too strong in 21 of 26, with the right sign in 48 of 62 changes over 0.1 eV. Whether the flat cluster of six is the lower gave the observed wetting in 50 of 59 pairs, and wrongly said 'wets' in 9 and 'does not wet' in 0, while guessing that metals alone are wetted gets 50. No nitride, silica or passivated face was among these. The search can miss a form's lowest cluster, and the slab, its mesh or a sheet's cell can be too small. A search of twice the effort from another seed, on 25 random pairs whose surface mostly stays intact, ended over 0.1 eV lower for 8 of 129 structures and as much higher for 1 (by at most 1.2 eV, or 11% of that one's binding against free atoms). It found 6 forms that the first hadn't, and missed 3. With a denser mesh (and a metal one layer thicker) or a wider sheet, the binding per atom of 12 clusters of four against free atoms moved by at most 0.09 eV (2%). Heaped less flat moved by at most 0.11 eV (10% of its mean size), but for one case whose new search missed the lowest heap, by 2.0 eV."], "members": [{"member": "4 atoms", "note": "In r²SCAN+rVV10 its lone adatom is another, from a wider search. Its own record lists doubts.", "PBEsol": 1.85, "r²SCAN+rVV10": 1.97, "RPBE": 1.75}, {"member": "5 atoms", "note": "In r²SCAN+rVV10 its lone adatom is another, from a wider search. Its own record lists doubts.", "PBEsol": 1.3, "r²SCAN+rVV10": 1.29, "RPBE": 1.25}, {"member": "6 atoms", "note": "In r²SCAN+rVV10 its lone adatom is another, from a wider search. Its own record lists doubts.", "PBEsol": -0.29, "r²SCAN+rVV10": -0.59, "RPBE": -0.43}], "agreement": {"margin": 0.05, "all methods": {"on_each_member's_sign": {"agree": 3, "disagree": 0}, "on_each_pair's_order": {"agree": 3, "disagree": 0}}, "r²SCAN+rVV10 against PBEsol": {"on_each_member's_sign": {"agree": 3, "disagree": 0}, "on_each_pair's_order": {"agree": 3, "disagree": 0}, "mean_difference": -0.0633, "mean_absolute_difference_as_percent_of_the_mean_size": 12.5, "mean_absolute_difference_in_changes_between_members_as_percent_of_their_mean_size": 19.6}, "RPBE against PBEsol": {"on_each_member's_sign": {"agree": 3, "disagree": 0}, "on_each_pair's_order": {"agree": 3, "disagree": 0}, "mean_difference": -0.0967, "mean_absolute_difference_as_percent_of_the_mean_size": 8.4, "mean_absolute_difference_in_changes_between_members_as_percent_of_their_mean_size": 4.2}}}]}